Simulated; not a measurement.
{"property": "nucleation of a metal on a surface: a small cluster, flat against heaped", "metal": "Fe", "atoms": 3, "substrate": "graphene", "series": ["Fe clusters on graphene, by the number of atoms", "Clusters of 3 atoms on graphene, by the metal", "Clusters of 3 Fe atoms, by the substrate"], "slab": "It's one free-standing layer. Its cell has 50 atoms.", "method": "Plane-wave PAW DFT, with a dipole correction, a 4×4 k-mesh and 0.05 eV of Gaussian smearing, from which the energies are extrapolated to none. r²SCAN+rVV10 (cutoff 510 eV) chose the structures. PBEsol (420 eV) and rev-vdW-DF2 (420 eV) relaxed those again wherever they give a value, with no wider search. Each of these has its own lattice constant. In the DFT code each final energy had a search for lower electronic states with collinear spins, which doesn't try every magnetic order. There is no spin–orbit, zero-point or thermal term, and no vibrations were calculated. The free atom is in each method's lowest state, which needn't be the real atom's.", "search": "The learned potentials PET-MAD-S v1.6.0 and PET-OMat-S v1.0.0 (with D3) and a third one relaxed 370 random, grown and altered starts, and any that split or came within 4.3 Å of its periodic image was dropped. r²SCAN+rVV10 at 450 eV on a 2×2 k-mesh shifted off Γ began to relax 17 of their low structures, and went on with 8, of which 3 had the full settings. A potential also chose some of the relaxations' steps, but every structure here ends on DFT's own forces (at most 0.06 eV/Å, or 0.08 in the other relaxed methods).", "definitions": "A cluster is heaped if an atom sits on top of others, or stands over 1.2 Å above one and clearly further from the slab, so an upright one counts. Any other is called flat, and can be tilted, puckered or even three-dimensional. Either may be a saddle. One under which a bond of the slab has parted counts apart, as reacted. Reactions, alloying and defects weren't searched for. But for their difference, the energies are of the lower of flat and heaped, and a positive binding is a gain.", "known_errors": "This method missed our own marks against measurements. In r²SCAN+rVV10, dimers' binding on metals had a median error of 47% (0.09 eV; always guessing the measured median gives 34%), too strong in 6 of 14, with the right sign in 10 of 11 changes over 0.1 eV. Lone atoms' binding, nearly all on metals, had a median error of 26% (0.53 eV; always guessing the measured median gives 15%), too strong in 21 of 26, with the right sign in 48 of 62 changes over 0.1 eV. Whether the flat cluster of six is the lower gave the observed wetting in 50 of 59 pairs, and wrongly said 'wets' in 9 and 'does not wet' in 0, while guessing that metals alone are wetted gets 50. No nitride, silica or passivated face was among these. A search of twice the effort from another seed, on 25 random pairs of this sort, ended over 0.1 eV lower for 8 of 129 structures and as much higher for 1 (by at most 1.2 eV, or 11% of that one's binding against free atoms). It found 6 forms that the first hadn't, and missed 3. With a denser mesh (and a metal one layer thicker) or a wider sheet, the binding per atom of 12 clusters of four against free atoms moved by at most 0.09 eV (2%). Heaped less flat moved by at most 0.11 eV (10% of its mean size), but for one case whose new search missed the lowest heap, by 2.0 eV.", "energies_eV": {"heaped less flat, for the whole cluster (positive if flat is lower)": {"r²SCAN+rVV10": -0.21, "PBEsol": -0.12, "rev-vdW-DF2": -0.14}, "binding per atom, against lone adatoms": {"r²SCAN+rVV10": 1.26, "PBEsol": 1.25, "rev-vdW-DF2": 1.37}, "binding of the last atom, against a lone adatom": {"r²SCAN+rVV10": 2.23, "PBEsol": 2.53, "rev-vdW-DF2": 2.38}, "energy per atom over the bulk metal": {"r²SCAN+rVV10": 2.98, "PBEsol": 2.96, "rev-vdW-DF2": 2.8}, "binding per atom, against free atoms": {"r²SCAN+rVV10": 1.91, "PBEsol": 2.69, "rev-vdW-DF2": 2.23}}, "agreement_on_the_sign": {"heaped less flat, for the whole cluster (positive if flat is lower)": "all 3 methods agree", "binding per atom, against lone adatoms": "all 3 methods agree"}, "structures_in_r²SCAN+rVV10": {"surface_cell_ang": [[12.27, 0.0], [6.14, 10.63]], "flat": {"shape": "planar", "raised_atoms": 0, "distances_between_neighbours_ang": [2.24, 2.24, 2.24], "each_atom's_nearest_in_the_slab_ang": ["C 2.06, C 2.34", "C 2.06, C 2.35", "C 2.05, C 2.36"], "heights_over_the_clean_slab's_highest_atom_but_H_ang": [2.08, 2.08, 2.08], "largest_move_of_a_slab_atom_but_H_ang": 0.07, "bader_charge_e": 1.14, "atoms'_Hirshfeld_moments_muB": [3.0, 3.0, 3.0], "moment_of_the_cell_muB": 8.8, "work_function_eV": 3.29, "binding_within_the_cluster_lifted_off_and_frozen_eV": 4.3, "binding_of_that_frozen_cluster_to_the_slab_eV": 1.22, "distance_to_its_periodic_image_ang": 10.1, "atoms_from_its_middle_ang": ["Fe 0.16 1.28 0.00", "Fe -1.19 -0.50 0.00", "Fe 1.03 -0.79 0.00"], "nearest_slab_atoms_ang": ["C 1.22 -0.72 -2.05", "C -0.02 1.44 -2.05", "C -1.27 -0.71 -2.05", "C 1.22 0.72 -2.01", "C -1.26 0.72 -2.01", "C -0.02 -1.43 -2.01", "C 2.45 -1.43 -2.06", "C -0.02 2.86 -2.06", "C -2.50 -1.43 -2.06", "C 2.45 1.43 -2.07", "C -0.02 -2.85 -2.07", "C -2.50 1.43 -2.07", "C 2.44 -2.84 -2.07", "C 1.21 3.56 -2.07", "C -3.72 -0.71 -2.07", "C 3.67 -0.71 -2.07", "C -2.48 -2.84 -2.07", "C -1.25 3.56 -2.07"]}, "heaped": {"shape": "planar", "raised_atoms": 1, "distances_between_neighbours_ang": [2.25, 2.29, 2.31], "each_atom's_nearest_in_the_slab_ang": ["C 2.25, C 2.28, C 2.30, C 2.35, C 2.35, C 2.36", "C 2.28, C 2.28, C 2.29, C 2.31, C 2.31, C 2.31", "C 3.70"], "heights_over_the_clean_slab's_highest_atom_but_H_ang": [1.76, 1.74, 3.57], "largest_move_of_a_slab_atom_but_H_ang": 0.13, "bader_charge_e": 0.96, "atoms'_Hirshfeld_moments_muB": [2.8, 2.8, 3.3], "moment_of_the_cell_muB": 8.7, "work_function_eV": 3.34, "binding_within_the_cluster_lifted_off_and_frozen_eV": 4.3, "binding_of_that_frozen_cluster_to_the_slab_eV": 1.42, "distance_to_its_periodic_image_ang": 10.0, "atoms_from_its_middle_ang": ["Fe 1.14 0.27 -0.60", "Fe -1.17 0.20 -0.62", "Fe 0.03 -0.47 1.22"], "nearest_slab_atoms_ang": ["C 1.22 1.63 -2.40", "C -0.02 0.92 -2.45", "C -1.25 1.63 -2.39", "C -1.25 -1.23 -2.41", "C 2.45 0.91 -2.38", "C -0.01 -0.52 -2.48", "C -2.48 -0.51 -2.38", "C -2.48 0.91 -2.38", "C 2.45 -0.51 -2.38", "C 1.22 -1.23 -2.42", "C 1.21 3.05 -2.36", "C -1.25 3.05 -2.37", "C -1.24 -2.65 -2.37", "C 3.68 1.62 -2.33", "C -3.71 1.62 -2.34", "C -3.71 -1.22 -2.34"]}}, "lone_adatom": {"binding_against_the_free_atom_eV": {"r²SCAN+rVV10": 0.65, "PBEsol": 1.45, "rev-vdW-DF2": 0.86}, "in_r²SCAN+rVV10": {"each_atom's_nearest_in_the_slab_ang": ["C 2.36, C 2.36, C 2.40, C 2.40, C 2.40, C 2.40"], "heights_over_the_clean_slab's_highest_atom_but_H_ang": [1.91], "largest_move_of_a_slab_atom_but_H_ang": 0.03, "bader_charge_e": 0.33, "atoms'_Hirshfeld_moments_muB": [3.9], "moment_of_the_cell_muB": 4.0, "work_function_eV": 4.28}}, "free_atom's_unpaired_electrons": {"r²SCAN+rVV10": 4.0, "PBEsol": 4.0, "rev-vdW-DF2": 4.0}, "bulk_metal_cohesive_energy_eV": {"r²SCAN+rVV10": 4.88, "PBEsol": 5.66, "rev-vdW-DF2": 5.03}, "clean_slab_in_r²SCAN+rVV10": {"work_function_eV": 4.27}, "other_runs": "Those of the lone adatom, the clean slab and the other references are in this pair's record of two atoms, and each smaller cluster's in its own.", "run_times": ["relaxations with a learned potential, and not DFT, 4 runs (53 atoms): 1 to 7 s each on one shared H100.", "search for a cluster's structures on the learned potential PET-MAD-S v1.6.0 (53 atoms): 156 s on 8 vCPUs (Intel Xeon).", "search for a cluster's structures on the learned potential PET-OMat-S v1.0.0 (53 atoms): 229 s on 8 vCPUs (AMD EPYC).", "r²SCAN+rVV10 points of a first look at a cluster, in the DFT code, 9 runs (53 atoms): 68 to 151 s each on 8 vCPUs (AMD EPYC 9755, Intel Xeon).", "r²SCAN+rVV10 points of a first look at a cluster (first steps chosen on PET-MAD-S v1.6.0, corrected to them), in the DFT code, 3 runs (53 atoms): 91 to 151 s each on 8 vCPUs (AMD EPYC 9755, Intel Xeon).", "r²SCAN+rVV10 points of a first look at a cluster (first steps chosen on PET-OMat-S v1.0.0, corrected to them), in the DFT code, 5 runs (53 atoms): 65 to 174 s each on 8 vCPUs (AMD EPYC, AMD EPYC 9755, Intel Xeon).", "r²SCAN+rVV10 points that relax a cluster (first steps chosen on PET-OMat-S v1.0.0, corrected to them), in the DFT code, 4 runs (53 atoms): 35 to 426 s each on 8 vCPUs (AMD EPYC 9755, Intel Xeon).", "r²SCAN+rVV10 points that relax a cluster (first steps chosen on PET-MAD-S v1.6.0, corrected to them), in the DFT code, 2 runs (53 atoms): 351 to 480 s each on 8 vCPUs (AMD EPYC 9755).", "r²SCAN+rVV10 points that relax a cluster, in the DFT code, 2 runs (53 atoms): 113 to 147 s each on 8 vCPUs (AMD EPYC 9755, Intel Xeon).", "r²SCAN+rVV10 points that relax a cluster, with the search for lower states (first steps chosen on PET-OMat-S v1.0.0, corrected to them), in the DFT code, 3 runs (53 atoms): 402 to 1,467 s each on 16 vCPUs (AMD EPYC 9755, Intel Xeon).", "PBEsol points that relax a cluster, with the search for lower states (first steps chosen on PET-OMat-S v1.0.0, corrected to them), in the DFT code, 2 runs (53 atoms): 251 to 595 s each on 16 vCPUs (AMD EPYC, Intel Xeon).", "rev-vdW-DF2 points that relax a cluster, with the search for lower states (first steps chosen on PET-OMat-S v1.0.0, corrected to them), in the DFT code, 2 runs (53 atoms): 178 to 732 s each on 16 vCPUs (AMD EPYC, Intel Xeon).", "r²SCAN+rVV10 single points of a cluster lifted off its slab, with the search for lower states, in the DFT code, 2 runs (3 atoms): 222 to 463 s each on 8 vCPUs (AMD EPYC, AMD EPYC 9755)."]}